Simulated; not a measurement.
{"film": "amorphous In–Ga–Zn oxide (In:Ga:Zn = 1:4:1)", "defect": "an added O₂ molecule", "method": "Plane-wave PAW DFT in our DFT code, at the one k-point (¼, ¼, ¼) and at the film's own fixed lattice. r²SCAN found the structures, with the middle of a smooth cutoff at 330 eV in the searches and then at 540 eV. HSE06, DD-PBE0 and HISS are single points at those structures, at 510 eV. DD-PBE0 has 1/ε∞ = 0.294 of exact exchange, by the film's calculated ε∞, and HISS is a double range-separated hybrid. An even number of electrons was relaxed without spin, and then tested for a lower magnetic state in r²SCAN, but not in the hybrids. \"HSE06, relaxed\" is no single point, but has each structure converged again in HSE06. At each charge DFT relaxed starting structures about the site. Where a first round of those gave a form of the wanted sort, with an even number of electrons, a learned potential proposed more. The lowest form of that sort was taken, which needn't be the lowest in the cell. Where hops were searched, it then settled, step by step, into any lower minimum that it reaches with its charge kept, either over less than 0.2 eV or, if that minimum is no hop away, by a way no higher than its lowest hop. The film wasn't annealed about it. The two added O stay bonded: as a molecule at 0, a superoxide at −1 and a peroxide at −2. Unlike other even forms, the molecule was relaxed with spin, as a triplet, and has to keep at least 1.4 of its spin of 2 on its own atoms. Two separate added O may lie lower, and so may the charge −4, as two oxide ions. The first starts lay within about 3.5 Å of the chosen O, and were followed wherever they relaxed to. No dispersion correction was added, which would lower a molecule's energy in the film. Its turning and rattling are treated as harmonic vibrations, which is crude in a wide void. A hop moves the defect by over 1.5 Å, or changes which anions are bonded to each other. It keeps its charge all the way, and in r²SCAN has a barrier back of at least 0.15 eV. Ways on which the charge leaves for a band weren't aimed at, and don't count. A hop may only cross the void that it's in, and leaving that can take several times as much, so the lowest doesn't show how mobile it is. It starts beside its cell's widest void, so the barriers to leaving that are probably higher than those between narrower places. Only the triplet's moves to other voids were aimed at, and at most sites only to those in which the molecule has at least 1.6 of its spin. That shuts out narrow voids, and any where it shares its spin with the film's O. A way counts if it keeps 1.4 at every minimum, though it may have less at a saddle. Splitting, or bonding to the film's O as a singlet, may be easier. A hop's barrier is r²SCAN's highest saddle over the start, with no zero-point energy or correction for images. Where it has several, those within 0.1 eV of that one were tested too, and some lower ones, as where its prefactor is large. Its rate adds the waiting time over any of them that lengthens the wait by a quarter or more in some method. An untested one may still be the slowest. A rate is along that one way, and counts no time in any minimum but the start. A hop's end may fall further. A single hop may be undone, so these aren't the activation energies of diffusion. Rates are from harmonic transition-state theory with quantum modes and no thermal expansion, times Skodje and Truhlar's tunnelling factor for a parabolic barrier. A prefactor is one saddle's rate divided by exp(−barrier/kT), so it includes the zero-point energy, which the barrier leaves out. Every method's rate has r²SCAN's prefactor, in which any other mode within 15 cm⁻¹ of zero counts as 15. A hop is a site's lowest of its sort in r²SCAN, even where the defect would sooner ionise. A site has no value where none of that sort was converged, and may have none where its search suggests a lower one, so those that have one needn't be typical. Nor has it one in a method in which the hop is shallow, with a filled level at its start or a counted saddle over the conduction edge or within 0.3 eV of it. Of a site's hops that end with the same sort of bonds among anions, only the lowest counts, and none does where a lower way was left unjoined. Two sites that lead to one form and hop count once. Each quantity is over the sites that have it in all the methods shown, if there are at least four, and a method that lacks over a fifth of its sites isn't shown. Any groups are by the metals about the defect's anion at the start.", "film's_making": "The film is modelled by 8 cubic, periodic and stoichiometric cells of 174 atoms, with no surface and no hydrogen of their own. A learned potential cooled each from a melt, at 10 K/ps from 1,900 to 700 K, at no pressure. r²SCAN relaxed the cells to zero pressure, though a cube keeps a shear stress of about 1 GPa, and aged them: it put a vacancy (neutral, and +2) or a proton at each O, or a hydride beside each metal atom, relaxed, undid that and relaxed again, and kept any form that was over 0.04 eV lower with no O–O or metal–metal bond. A wider search can still find lower ones. A sputtered or ALD film isn't made so, and its structure may differ.", "known_errors": {"hops": "At 14 sites of seven such defects in two compositions, r²SCAN's search was repeated with about twice the starts and paths. Two, of F and Cl in an O's place, found lower starts and hadn't ended. Of the others' 14 lowest barriers, eight stayed within 0.05 eV, and six fell, by 3 to 23%, so a lower hop is often missed. Converged again in cells four times as large, in r²SCAN at the lower cutoff, 13 barriers moved by 0.06 eV (root mean square; 4% of their mean), and one of them by about 20%. Another, which moves 26 atoms, didn't converge there. At the same structures, 94 r²SCAN barriers, none of them O₂'s, differed in VASP by 0.05 eV (root mean square; 4% of their mean), and the oxide ion's by 9%. Against the RPA at the same structures, 131 barriers of F, Cl, N₂ and the oxide ion differed by 8% in r²SCAN, 4% in HSE06, 5% in DD-PBE0 and 14% in HISS (root mean squares, over their mean of 1.3 eV). These defects' prefactors weren't tested, and nor was the harmonic approximation."}, "lab_check": {"hops": "We know of no measured barrier or rate that is surely this defect's, so these values are unchecked."}, "density_g/cm³": 5.53, "sites": "8 in 8 cells, each an O that was chosen beside its cell's widest void", "sites_at_which_a_hop_was_found,_by_charge": {"0": 7}, "the barrier of the lowest hop found at charge 0 (O₂ moves to another place), in eV": {"sites": 7, "mean": {"r²SCAN": 2.14, "HSE06": 2.27, "DD-PBE0": 2.28, "HISS": 2.32, "HSE06, relaxed": 2.24}, "standard_deviation": {"r²SCAN": 0.73, "HSE06": 0.82, "DD-PBE0": 0.84, "HISS": 0.93, "HSE06, relaxed": 0.82}, "least": {"r²SCAN": 1.43, "HSE06": 1.57, "DD-PBE0": 1.6, "HISS": 1.62, "HSE06, relaxed": 1.54}, "most": {"r²SCAN": 3.3, "HSE06": 3.59, "DD-PBE0": 3.66, "HISS": 3.9, "HSE06, relaxed": 3.55}, "note": "At 7 of them, in some method and with electrons at the conduction edge, the defect may sooner change its charge."}, "log10 of the rate per second of the lowest hop found at charge 0 (O₂ moves to another place), at 100 °C": {"sites": 7, "mean": {"r²SCAN": -16.7, "HSE06": -18.4, "DD-PBE0": -18.6, "HISS": -19.2, "HSE06, relaxed": -18.2}, "standard_deviation": {"r²SCAN": 10.1, "HSE06": 11.4, "DD-PBE0": 11.6, "HISS": 12.7, "HSE06, relaxed": 11.3}}, "log10 of the rate per second of the lowest hop found at charge 0 (O₂ moves to another place), at 250 °C": {"sites": 7, "mean": {"r²SCAN": -8.4, "HSE06": -9.6, "DD-PBE0": -9.8, "HISS": -10.2, "HSE06, relaxed": -9.4}, "standard_deviation": {"r²SCAN": 7.3, "HSE06": 8.2, "DD-PBE0": 8.4, "HISS": 9.2, "HSE06, relaxed": 8.2}}, "log10 of the rate per second of the lowest hop found at charge 0 (O₂ moves to another place), at 400 °C": {"sites": 7, "mean": {"r²SCAN": -3.8, "HSE06": -4.8, "DD-PBE0": -4.9, "HISS": -5.2, "HSE06, relaxed": -4.6}, "standard_deviation": {"r²SCAN": 5.8, "HSE06": 6.5, "DD-PBE0": 6.7, "HISS": 7.2, "HSE06, relaxed": 6.4}}}